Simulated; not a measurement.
{"formula": "Zr9Mo4Ru", "space_group": "P6_3/mmc", "property": "orbital make-up of the electronic states", "method": {"name": "r²SCAN, with Löwdin's projections of the states", "program": "our DFT code", "known_error": "In our tests on 61 crystals, our DFT code and VASP agreed within 0.05 eV on a centre and 1 point on a share nine times in ten, but another choice of orbitals often changes a share by 10 to 60% of itself, and typically moves a centre by 0.1 eV, or by 0.3 for an early metal's d and 0.7 for a metal's p."}, "notes": ["Our DFT code projects the states on free atoms' orbitals, made orthogonal by Löwdin's method, and our own script averages over energy, so counts and shares are approximate.", "A shell's centre is the mean energy of the middle 80% of its filled states, over all its element's atoms, and its marks are the means around their 10% and 90% points. Its count includes its share of the bonds, so a formally empty shell has one too.", "Energies are from the Fermi level, and states are counted down to −12 eV, or −17 for Zr 4d and Mo 4d. A shell may have gaps between its marks, so its centre is a mean and needn't be a level. Weight in a distant band can pull a mark far out, and the centre too.", "Densities of states are of both spins, and are converged to about 5%, except beside narrow peaks and in dips. Those at the Fermi level are averaged over about 0.1 eV, so beside a steep edge they take in its tail.", "The rest of the states lies in shells that aren't named, such as most elements' outer s, or in no orbital, as between the atoms. Most metals' empty p shells aren't projected on, so their neighbours' counts and shares take in part of that weight."], "structure": {"cell": {"a": 8.837, "c": 8.463}, "sites": [["Zr", "6h", 0.5431, 0.0862, 0.25], ["Zr", "12k", 0.1992, 0.3984, 0.0548], ["Mo", "2a", 0, 0, 0], ["Mo", "6h", 0.8908, 0.7816, 0.25], ["Ru", "2c", "1/3", "2/3", 0.25]], "relaxed_in": "r²SCAN", "starting_structure": "a guess, made by putting other elements into another crystal's structure, and relaxing or resizing it with learned potentials"}, "values": {"filled_shells": {"Zr 4d": {"electrons_per_atom": 3.0, "centre_eV": -1.64, "lower_mark_eV": -3.4, "upper_mark_eV": -0.4}, "Mo 4d": {"electrons_per_atom": 5.3, "centre_eV": -2.01, "lower_mark_eV": -3.6, "upper_mark_eV": -0.5}, "Ru 4d": {"electrons_per_atom": 7.5, "centre_eV": -2.8, "lower_mark_eV": -3.6, "upper_mark_eV": -1.2}}, "states_at_the_fermi_level_per_eV_per_atom": 0.78, "mean_states_per_eV_per_atom_in_ranges_from_the_fermi_level": {"−1.5 to 0 eV": 1.18, "−0.3 to 0 eV": 0.89, "0 to 0.3 eV": 0.97, "0 to 1.5 eV": 0.99}, "shares_at_the_fermi_level_percent": {"Zr 4d": 59, "Mo 4d": 23, "Ru 4d": 4, "the rest": 15}, "states_at_the_fermi_level_per_eV_per_atom_of_its_element": {"Zr 4d": 0.71, "Mo 4d": 0.62, "Ru 4d": 0.38}}, "ground_state": {"method": "r²SCAN", "program": "our DFT code", "energy_above_hull_meV_per_atom": 33, "magnetic_order": "none"}, "notes_on_the_results": {"notes": ["Within 1.5 eV of the Fermi level the density of states, per eV and atom and averaged over about 0.1 eV, is highest (1.51) at −1.45 eV. It stays above half of that from −2.48 to +0.38 eV, which reaches beyond those 1.5 eV. Within 1.5 eV of the Fermi level it is lowest (0.75) at +0.40 eV."]}, "run_times": {"this_property": ["Our DFT code, r²SCAN single point with density of states (28 atoms, 5×5×5 k-mesh, 648-point k-mesh for the density of states): 89 s on 16 vCPUs (Intel Xeon)."]}}